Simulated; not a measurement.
{"material": "Pbca PdS₂(001) on Pnma YScO₃(100)", "family": "junctions of semiconductors and insulators", "design": {"substrate": "YScO3", "film": "PdS2", "fit": 1}, "method": "One abrupt interface between two stoichiometric slabs in vacuum, at 0 K, with the film strained to the substrate. Indices are on the axes of each space group's standard setting. Each crystal was relaxed beforehand in r²SCAN+rVV10 in VASP. The learned potential PET-MAD ranked its faces and endings, and with D3 chose the arrangement, and but for magnetic metals and some other magnets set the film's thinning and inner displacements and each slab's far face, which DFT holds as they are. r²SCAN+rVV10 in our DFT code (PAW, 480 eV, dipole correction) relaxed up to 6 Å on each side of the interface, and the same atoms of each slab alone, for up to three pairs of endings. The values are those of the pair with the highest work of separation less the cost of its two cuts, which is the potential's less what the bare slabs gain in DFT. Band edges are those of the unstrained bulk crystals in HSE06, plus any spin–orbit shift from r²SCAN in VASP, lined up by the atoms' potentials in each slab's middle, and followed to the interface along any field there.", "check_against_measurements": {"summary": "The valence offsets were compared with published measurements on 103 pairs, whatever face was measured, and the conduction offsets on 40, many of them derived from measured gaps. They were 0.91 and 0.93 eV off (root mean square). Half of the valence offsets were within 0.38 eV, but 19 missed by over 1 eV, and the worst by 3.9 eV. Sorted afterwards, those with a face that is said to be made neutral by a partly filled plane, or with a warning of a field, did no better than predicting no change, and those with a gap of over 6 eV were about 1.2 eV off. The work and the dipole are unchecked. About a fifth of the library was added after this comparison: most of its magnets, ordered alloys and semimetals, every crystal of over 24 atoms, and those with Pr, Nd or a noble gas.", "properties": {"valence offset": {"bar": "missed, with a mean error in a change of 0.92 eV, against a bar of 0.35 and 1.76 for predicting no change", "least_change_taken_as_resolved": "0.95 eV"}, "conduction offset": {"bar": "missed, with a mean error in a change of 0.70 eV, against a bar of 0.35 and 1.42 for predicting no change", "least_change_taken_as_resolved": "0.95 eV"}}}, "warnings": ["Nothing tests how far the two crystals would react in time, or whether this interface could be grown. Other faces, endings or oxygen contents can give very different values."], "substrate": {"formula": "YScO3", "space_group": "Pnma", "lattice_lengths_A": [5.715, 7.888, 5.417], "face": "(100)", "cells_in_the_ending": 1, "outer_planes_before_relaxing": "O₂, YO at 0.8 Å, Sc₂ at 1.1 Å, YO at 1.4 Å", "on_the_relaxed_bare_face": "each element's outermost atom lies at a depth of 0.0 Å for O, 0.7 Å for Y and 0.9 Å for Sc", "hse06_gap_eV": 6.3, "r2scan_rvv10_gap_without_spin_orbit_coupling_eV": 5.03, "spin_orbit_coupling_included": true, "bare_ionisation_energy_eV": 7.09, "bare_electron_affinity_eV": 0.79}, "film": {"formula": "PdS2", "space_group": "Pbca", "lattice_lengths_A": [5.48, 5.559, 7.543], "face": "(001)", "cells_in_the_ending": 1, "outer_planes_before_relaxing": "S₂, Pd₂ at 0.6 Å, S₂ at 1.2 Å", "on_the_relaxed_bare_face": "each element's outermost atom lies at a depth of 0.0 Å for S and 0.7 Å for Pd", "note": "The lattice lengths are the unstrained crystal's, and the bare levels the strained film's.", "hse06_gap_eV": 0.91, "r2scan_rvv10_gap_without_spin_orbit_coupling_eV": 0.12, "spin_orbit_coupling_included": true, "bare_ionisation_energy_eV": 5.21, "bare_electron_affinity_eV": 4.3}, "fit": "3 cells of PdS₂(001) on 2 of YScO₃(100), with [010] along [001], in 85.5 Å² and 248 atoms; the film is strained by −2.5% and −4.0% in the plane and +6.6% along its normal", "values": {"valence_offset_eV": 1.83, "conduction_offset_eV": -3.56, "work_of_separation_J_per_m2": 0.47, "shortest_distance_across_A": 2.62, "interface_dipole_eV": -0.05, "alignment": "straddling (type I), with the lower conduction edge in PdS₂ and the higher valence edge in PdS₂"}, "standard_errors": {}, "definitions": {"valence_offset_eV": "The film's valence edge less the substrate's.", "conduction_offset_eV": "The film's conduction edge less the substrate's.", "work_of_separation_J_per_m2": "The energy to part the interface into two relaxed slabs, with the film still strained.", "shortest_distance_across_A": "The shortest distance between an atom of the substrate and one of the film.", "interface_dipole_eV": "How far joining raises the film's levels against the substrate's, from where a common vacuum level puts them."}, "search": ["the learned potential PET-MAD, with D3's dispersion, relaxed 32 placings, and has a work of separation of 0.56 J/m² for this one", "YScO₃ ends, before relaxing and in one cell of its face, in O₂, YO at 0.8 Å, Sc₂ at 1.1 Å, YO at 1.4 Å", "PdS₂ ends, before relaxing and in one cell of its face, in S₂, Pd₂ at 0.6 Å, S₂ at 1.2 Å"], "other_endings": [], "bonding": "shortest distance across 2.62 Å (S–O, the film's atom first); contacts within 1.17 times their covalent radii and 0.7 Å of both atoms' shortest: S–Y 1.2 per nm² at 3.05 Å, S–Sc 1.2 per nm² at 3.17 Å, Pd–Y 1.2 per nm² at 3.75 Å", "structure": {"cell_A": [[5.417, 0.0, 0.0], [0.0, 15.777, 0.0], [0.0, 0.0, 56.0]], "symbols": "O O Y O Sc Sc O Y O O O O Y O Sc Sc O Y O O O O Y O Sc Sc O Y O O O O Y O Sc Sc O Y O O O O Y O Sc Sc O Y O O O O Y O Sc Sc O Y O O O O Y O Sc Sc O Y O O O O Y O Sc Sc O Y O O O O Y O Sc Sc O Y O O O O Y O Sc Sc O Y O O O O Y O Sc Sc O Y O O O O Y O Sc Sc O Y O O O O Y O Sc Sc O Y O O O O Y O Sc Sc O Y O O S S Pd Pd S S S S Pd Pd S S S S Pd Pd S S S S Pd Pd S S S S Pd Pd S S S S Pd Pd S S S S Pd Pd S S S S Pd Pd S S S S Pd Pd S S S S Pd Pd S S S S Pd Pd S S S S Pd Pd S S S S Pd Pd S S S S Pd Pd S S S S Pd Pd S S S S Pd Pd S S S S Pd Pd S S S S Pd Pd S S", "substrate_atoms": 140, "positions_from_the_learned_potential_A": [[3.43, 3.81, 6.75], [3.43, 0.14, 6.76], [2.8, 5.92, 7.43], [0.57, 1.97, 7.2], [5.25, 0.12, 7.61], [5.25, 3.83, 7.61], [4.91, 5.92, 7.77], [2.65, 1.98, 7.77], [1.57, 4.49, 8.71], [1.57, 7.35, 8.71], [4.4, 3.44, 9.36], [4.4, 0.51, 9.36], [0.15, 5.92, 10.03], [1.99, 1.97, 10.03], [2.67, 0.02, 10.4], [2.67, 3.92, 10.4], [3.39, 5.92, 10.64], [5.3, 1.97, 10.79], [1.04, 4.48, 11.54], [1.05, 7.35, 11.54], [3.73, 3.41, 12.15], [3.73, 0.53, 12.15], [2.61, 5.92, 12.89], [0.7, 1.97, 12.93], [0.0, 0.0, 13.25], [0.0, 3.94, 13.25], [4.71, 5.92, 13.58], [2.81, 1.97, 13.62], [1.68, 4.48, 14.36], [1.68, 7.36, 14.36], [4.39, 3.41, 15.01], [4.39, 0.53, 15.01], [0.1, 5.92, 15.75], [2.01, 1.97, 15.79], [2.71, 0.0, 16.11], [2.71, 3.94, 16.11], [3.41, 5.92, 16.44], [5.31, 1.97, 16.48], [1.03, 4.48, 17.21], [1.03, 7.36, 17.21], [3.73, 3.41, 17.87], [3.73, 0.53, 17.87], [2.61, 5.92, 18.61], [0.7, 1.97, 18.64], [0.0, 0.0, 18.97], [0.0, 3.94, 18.97], [4.71, 5.92, 19.3], [2.81, 1.97, 19.33], [1.68, 4.48, 20.07], [1.68, 7.36, 20.07], [4.37, 3.4, 20.68], [4.37, 0.54, 20.68], [0.11, 5.92, 21.44], [2.03, 1.97, 21.55], [2.73, 15.77, 21.82], [2.74, 3.95, 21.84], [3.41, 5.92, 22.19], [5.28, 1.97, 22.21], [1.01, 4.44, 22.86], [0.95, 7.47, 22.8], [3.87, 3.38, 23.52], [3.83, 0.55, 23.52], [2.84, 5.88, 24.44], [0.56, 1.96, 24.45], [0.15, 15.66, 24.63], [0.22, 4.03, 24.65], [4.93, 5.91, 24.97], [2.67, 1.93, 24.88], [2.06, 4.1, 25.42], [2.03, 7.69, 25.36], [3.43, 11.7, 6.75], [3.43, 8.03, 6.76], [2.8, 13.81, 7.43], [0.57, 9.86, 7.2], [5.25, 8.0, 7.61], [5.25, 11.72, 7.61], [4.91, 13.81, 7.77], [2.65, 9.86, 7.77], [1.57, 12.38, 8.71], [1.57, 15.23, 8.71], [4.4, 11.32, 9.36], [4.4, 8.39, 9.36], [0.15, 13.81, 10.03], [1.99, 9.86, 10.03], [2.67, 7.91, 10.4], [2.67, 11.81, 10.4], [3.39, 13.81, 10.64], [5.3, 9.86, 10.79], [1.04, 12.37, 11.54], [1.05, 15.24, 11.54], [3.73, 11.3, 12.15], [3.73, 8.42, 12.15], [2.61, 13.8, 12.89], [0.7, 9.86, 12.93], [0.0, 7.89, 13.25], [0.0, 11.83, 13.25], [4.71, 13.8, 13.58], [2.81, 9.86, 13.62], [1.68, 12.36, 14.36], [1.68, 15.24, 14.36], [4.39, 11.3, 15.01], [4.39, 8.42, 15.01], [0.1, 13.8, 15.75], [2.01, 9.86, 15.79], [2.71, 7.89, 16.11], [2.71, 11.83, 16.11], [3.41, 13.8, 16.44], [5.31, 9.86, 16.48], [1.03, 12.36, 17.21], [1.03, 15.24, 17.21], [3.73, 11.3, 17.87], [3.73, 8.42, 17.87], [2.61, 13.8, 18.61], [0.7, 9.86, 18.64], [0.0, 7.89, 18.97], [0.0, 11.83, 18.97], [4.71, 13.8, 19.3], [2.81, 9.86, 19.33], [1.68, 12.36, 20.07], [1.68, 15.24, 20.07], [4.37, 11.29, 20.69], [4.35, 8.44, 20.67], [0.1, 13.81, 21.44], [2.02, 9.87, 21.54], [2.73, 7.89, 21.85], [2.73, 11.83, 21.83], [3.4, 13.8, 22.16], [5.28, 9.84, 22.21], [0.99, 12.33, 22.85], [0.99, 15.28, 22.85], [3.8, 11.28, 23.54], [3.84, 8.47, 23.53], [2.72, 13.8, 24.39], [0.56, 9.87, 24.46], [0.19, 7.79, 24.62], [0.12, 11.95, 24.61], [4.79, 13.81, 24.97], [2.65, 9.89, 24.93], [1.92, 12.03, 25.44], [1.94, 15.57, 25.45], [1.08, 0.31, 49.25], [3.79, 14.46, 49.25], [0.5, 13.97, 48.53], [3.21, 11.33, 48.53], [5.34, 11.84, 47.85], [2.63, 13.45, 47.85], [5.31, 14.48, 45.22], [2.6, 0.32, 45.22], [0.47, 11.34, 44.53], [3.18, 13.97, 44.52], [1.05, 13.46, 43.83], [3.76, 11.86, 43.83], [1.04, 0.32, 41.2], [3.76, 14.48, 41.2], [0.47, 13.97, 40.5], [3.18, 11.34, 40.51], [5.31, 11.85, 39.81], [2.6, 13.46, 39.81], [5.31, 14.48, 37.18], [2.6, 0.32, 37.18], [0.47, 11.34, 36.48], [3.18, 13.97, 36.48], [1.05, 13.46, 35.78], [3.76, 11.86, 35.78], [1.04, 0.32, 33.16], [3.76, 14.48, 33.16], [0.47, 13.97, 32.45], [3.18, 11.34, 32.46], [5.31, 11.85, 31.76], [2.6, 13.47, 31.75], [5.18, 14.48, 29.07], [2.43, 0.29, 28.98], [0.34, 11.31, 28.5], [3.05, 13.94, 28.34], [0.91, 13.4, 27.7], [3.67, 11.8, 27.75], [1.08, 5.57, 49.25], [3.79, 3.95, 49.25], [0.5, 3.45, 48.53], [3.21, 0.81, 48.53], [5.34, 1.32, 47.85], [2.63, 2.93, 47.85], [5.31, 3.96, 45.22], [2.6, 5.58, 45.22], [0.47, 0.83, 44.53], [3.18, 3.46, 44.52], [1.05, 2.95, 43.83], [3.76, 1.34, 43.83], [1.04, 5.58, 41.2], [3.76, 3.96, 41.2], [0.47, 3.46, 40.5], [3.18, 0.83, 40.51], [5.31, 1.33, 39.81], [2.6, 2.94, 39.81], [5.31, 3.96, 37.18], [2.6, 5.58, 37.18], [0.47, 0.83, 36.48], [3.18, 3.46, 36.48], [1.05, 2.95, 35.78], [3.76, 1.34, 35.78], [1.04, 5.58, 33.16], [3.76, 3.96, 33.16], [0.47, 3.45, 32.46], [3.18, 0.83, 32.46], [5.31, 1.33, 31.76], [2.6, 2.94, 31.76], [5.09, 3.96, 29.23], [2.39, 5.6, 29.2], [0.3, 0.83, 28.33], [2.97, 3.48, 28.46], [0.81, 3.01, 27.76], [3.61, 1.41, 27.68], [1.08, 10.83, 49.25], [3.79, 9.2, 49.25], [0.5, 8.71, 48.53], [3.21, 6.07, 48.53], [5.34, 6.58, 47.85], [2.63, 8.19, 47.85], [5.31, 9.22, 45.22], [2.6, 10.84, 45.22], [0.47, 6.09, 44.53], [3.18, 8.71, 44.52], [1.05, 8.21, 43.83], [3.76, 6.6, 43.83], [1.04, 10.83, 41.2], [3.76, 9.22, 41.2], [0.47, 8.71, 40.5], [3.18, 6.08, 40.51], [5.31, 6.59, 39.81], [2.6, 8.2, 39.81], [5.31, 9.22, 37.18], [2.6, 10.83, 37.18], [0.47, 6.09, 36.48], [3.18, 8.71, 36.48], [1.05, 8.21, 35.78], [3.76, 6.6, 35.78], [1.04, 10.83, 33.16], [3.76, 9.22, 33.16], [0.47, 8.71, 32.46], [3.18, 6.08, 32.47], [5.31, 6.6, 31.77], [2.6, 8.21, 31.76], [5.11, 9.16, 29.17], [2.48, 10.79, 29.14], [0.26, 6.07, 28.47], [2.98, 8.68, 28.37], [0.81, 8.2, 27.69], [3.55, 6.53, 27.74]], "relaxed_positions_A": [[3.43, 3.81, 6.75], [3.43, 0.14, 6.76], [2.8, 5.92, 7.43], [0.57, 1.97, 7.2], [5.25, 0.12, 7.61], [5.25, 3.83, 7.61], [4.91, 5.92, 7.77], [2.65, 1.98, 7.77], [1.57, 4.49, 8.71], [1.57, 7.35, 8.71], [4.4, 3.44, 9.36], [4.4, 0.51, 9.36], [0.15, 5.92, 10.03], [1.99, 1.97, 10.03], [2.67, 0.02, 10.4], [2.67, 3.92, 10.4], [3.39, 5.92, 10.64], [5.3, 1.97, 10.79], [1.04, 4.48, 11.54], [1.05, 7.35, 11.54], [3.73, 3.41, 12.15], [3.73, 0.53, 12.15], [2.61, 5.92, 12.89], [0.7, 1.97, 12.93], [0.0, 0.0, 13.25], [0.0, 3.94, 13.25], [4.71, 5.92, 13.58], [2.81, 1.97, 13.62], [1.68, 4.48, 14.36], [1.68, 7.36, 14.36], [4.39, 3.41, 15.01], [4.39, 0.53, 15.01], [0.1, 5.92, 15.75], [2.01, 1.97, 15.79], [2.71, 0.0, 16.11], [2.71, 3.94, 16.11], [3.41, 5.92, 16.44], [5.31, 1.97, 16.48], [1.03, 4.48, 17.21], [1.03, 7.36, 17.21], [3.73, 3.41, 17.87], [3.73, 0.53, 17.87], [2.61, 5.92, 18.61], [0.7, 1.97, 18.64], [0.0, 0.0, 18.97], [0.0, 3.94, 18.97], [4.71, 5.92, 19.3], [2.81, 1.97, 19.33], [1.68, 4.48, 20.07], [1.68, 7.36, 20.07], [4.38, 3.4, 20.69], [4.38, 0.53, 20.7], [0.12, 5.92, 21.43], [2.03, 1.97, 21.58], [2.73, 15.76, 21.82], [2.75, 3.95, 21.83], [3.43, 5.92, 22.19], [5.28, 1.97, 22.21], [1.03, 4.45, 22.88], [0.99, 7.42, 22.84], [3.86, 3.4, 23.53], [3.82, 0.53, 23.53], [2.8, 5.89, 24.43], [0.53, 1.96, 24.47], [0.14, 15.66, 24.63], [0.19, 4.04, 24.64], [4.89, 5.91, 25.0], [2.65, 1.94, 24.86], [2.03, 4.1, 25.45], [2.01, 7.71, 25.42], [3.43, 11.7, 6.75], [3.43, 8.03, 6.76], [2.8, 13.81, 7.43], [0.57, 9.86, 7.2], [5.25, 8.0, 7.61], [5.25, 11.72, 7.61], [4.91, 13.81, 7.77], [2.65, 9.86, 7.77], [1.57, 12.38, 8.71], [1.57, 15.23, 8.71], [4.4, 11.32, 9.36], [4.4, 8.39, 9.36], [0.15, 13.81, 10.03], [1.99, 9.86, 10.03], [2.67, 7.91, 10.4], [2.67, 11.81, 10.4], [3.39, 13.81, 10.64], [5.3, 9.86, 10.79], [1.04, 12.37, 11.54], [1.05, 15.24, 11.54], [3.73, 11.3, 12.15], [3.73, 8.42, 12.15], [2.61, 13.8, 12.89], [0.7, 9.86, 12.93], [0.0, 7.89, 13.25], [0.0, 11.83, 13.25], [4.71, 13.8, 13.58], [2.81, 9.86, 13.62], [1.68, 12.36, 14.36], [1.68, 15.24, 14.36], [4.39, 11.3, 15.01], [4.39, 8.42, 15.01], [0.1, 13.8, 15.75], [2.01, 9.86, 15.79], [2.71, 7.89, 16.11], [2.71, 11.83, 16.11], [3.41, 13.8, 16.44], [5.31, 9.86, 16.48], [1.03, 12.36, 17.21], [1.03, 15.24, 17.21], [3.73, 11.3, 17.87], [3.73, 8.42, 17.87], [2.61, 13.8, 18.61], [0.7, 9.86, 18.64], [0.0, 7.89, 18.97], [0.0, 11.83, 18.97], [4.71, 13.8, 19.3], [2.81, 9.86, 19.33], [1.68, 12.36, 20.07], [1.68, 15.24, 20.07], [4.38, 11.3, 20.7], [4.37, 8.43, 20.69], [0.1, 13.81, 21.43], [2.03, 9.86, 21.57], [2.74, 7.88, 21.84], [2.73, 11.84, 21.83], [3.42, 13.8, 22.16], [5.28, 9.86, 22.2], [0.99, 12.34, 22.86], [1.02, 15.26, 22.88], [3.8, 11.29, 23.54], [3.84, 8.45, 23.54], [2.71, 13.83, 24.39], [0.54, 9.87, 24.47], [0.17, 7.79, 24.61], [0.12, 11.95, 24.6], [4.78, 13.81, 25.0], [2.64, 9.89, 24.9], [1.91, 12.04, 25.45], [1.93, 15.59, 25.48], [1.01, 0.3, 49.21], [3.72, 14.45, 49.21], [0.43, 13.95, 48.49], [3.14, 11.31, 48.5], [5.27, 11.83, 47.82], [2.56, 13.44, 47.82], [5.24, 14.47, 45.18], [2.54, 0.31, 45.18], [0.4, 11.33, 44.49], [3.11, 13.96, 44.49], [0.98, 13.45, 43.79], [3.69, 11.84, 43.79], [0.98, 0.3, 41.17], [3.69, 14.47, 41.17], [0.4, 13.96, 40.47], [3.11, 11.33, 40.47], [5.24, 11.84, 39.77], [2.53, 13.45, 39.77], [5.24, 14.47, 37.15], [2.53, 0.3, 37.14], [0.4, 11.33, 36.45], [3.11, 13.96, 36.45], [0.98, 13.45, 35.75], [3.69, 11.84, 35.75], [0.98, 0.3, 33.13], [3.69, 14.47, 33.12], [0.4, 13.96, 32.42], [3.11, 11.33, 32.42], [5.24, 11.84, 31.72], [2.53, 13.46, 31.72], [5.15, 14.46, 29.06], [2.41, 0.27, 28.99], [0.31, 11.3, 28.55], [3.02, 13.92, 28.34], [0.89, 13.38, 27.7], [3.64, 11.77, 27.78], [1.01, 5.56, 49.21], [3.72, 3.93, 49.21], [0.43, 3.44, 48.49], [3.14, 0.79, 48.5], [5.27, 1.31, 47.82], [2.56, 2.92, 47.82], [5.24, 3.95, 45.18], [2.54, 5.56, 45.18], [0.4, 0.81, 44.49], [3.11, 3.44, 44.49], [0.98, 2.93, 43.79], [3.69, 1.33, 43.79], [0.98, 5.56, 41.17], [3.69, 3.95, 41.17], [0.4, 3.44, 40.47], [3.11, 0.81, 40.47], [5.24, 1.32, 39.77], [2.53, 2.93, 39.77], [5.24, 3.95, 37.15], [2.53, 5.56, 37.14], [0.4, 0.81, 36.45], [3.11, 3.44, 36.45], [0.98, 2.93, 35.75], [3.69, 1.33, 35.75], [0.98, 5.56, 33.13], [3.69, 3.95, 33.12], [0.4, 3.44, 32.42], [3.11, 0.81, 32.43], [5.24, 1.32, 31.72], [2.53, 2.93, 31.73], [5.06, 3.98, 29.26], [2.37, 5.61, 29.21], [0.28, 0.83, 28.37], [2.95, 3.49, 28.51], [0.79, 3.01, 27.81], [3.59, 1.41, 27.72], [1.01, 10.81, 49.21], [3.72, 9.19, 49.21], [0.43, 8.69, 48.49], [3.14, 6.05, 48.5], [5.27, 6.57, 47.82], [2.56, 8.18, 47.82], [5.24, 9.21, 45.18], [2.54, 10.82, 45.18], [0.4, 6.07, 44.49], [3.11, 8.7, 44.49], [0.98, 8.19, 43.79], [3.69, 6.58, 43.79], [0.98, 10.82, 41.17], [3.69, 9.21, 41.17], [0.4, 8.7, 40.47], [3.11, 6.07, 40.47], [5.24, 6.58, 39.77], [2.53, 8.19, 39.77], [5.24, 9.21, 37.15], [2.53, 10.82, 37.14], [0.4, 6.07, 36.45], [3.11, 8.7, 36.45], [0.98, 8.19, 35.75], [3.69, 6.58, 35.75], [0.98, 10.82, 33.13], [3.69, 9.21, 33.12], [0.4, 8.7, 32.43], [3.11, 6.07, 32.43], [5.23, 6.58, 31.73], [2.53, 8.19, 31.73], [5.09, 9.16, 29.2], [2.45, 10.79, 29.18], [0.24, 6.08, 28.48], [2.96, 8.67, 28.43], [0.79, 8.21, 27.68], [3.53, 6.54, 27.76]], "largest_force_eV_per_A": 0.067}, "run_times": ["structure search with the learned potential PET-MAD and D3 (248 atoms): 426 s on 16 vCPUs (AMD EPYC).", "r²SCAN+rVV10 potentials and edges of a bulk crystal in our DFT code, 2 runs (12 to 20 atoms): 5 to 13 s each on 16 vCPUs (AMD EPYC).", "HSE06 band edges of a bulk crystal in our DFT code (20 atoms): 14 s on 60 vCPUs (AMD EPYC).", "HSE06 band edges of a bulk crystal in our DFT code (12 atoms): 8 s on 16 vCPUs (AMD EPYC).", "r²SCAN+rVV10 relaxation of a slab in our DFT code, 3 runs (108 to 248 atoms): 153 to 2,524 s each on 16 vCPUs (AMD EPYC, Intel Xeon).", "r²SCAN+rVV10 single point of a slab in our DFT code, 3 runs (108 to 248 atoms): 64 to 477 s each on 16 vCPUs (AMD EPYC)."]}